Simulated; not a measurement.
{"series": "Pairs of F on a site of C with a defect on a site of C in 4H-SiC, at the charge +2", "what_changes": "the partner", "about": "These values are gathered from the members' own records, and the series may have further members that aren't given here. A pair of members is compared in the methods that have both. The methods disagree on it if two put it in opposite orders, each by more than any stated margin, and it's otherwise too close to tell if one is within that margin. Signs are counted likewise. A percentage is null where the mean size is within the margin. Agreement between methods doesn't show that they're right.", "quantities": [{"quantity": "the relaxation volume with the Fermi level tied to the conduction band's edge, in Å³", "methods_and_checks": ["Plane-wave PAW DFT, from supercells' stresses, with each method on its own lattice. Against measurements, and as a share of their mean size, HSE06 missed the volumes of 12 dopants in Si, Ge, GaAs and diamond by 20% on average, the pressure shifts of 16 levels in Si, Ge, GaAs and InP by 19%, and the traceless dipoles of 6 defects in Si and diamond by 26%, with every clear sign right. Most of those levels' shifts are largely the band's own. No other host was checked, and so no oxide or nitride."], "members": [{"member": "B on a site of C", "HSE06": 9.9, "DD-r²SCAN": 10.1, "r²SCAN": 10.2}, {"member": "N on a site of C", "note": "In the search this pair lay above its separated parts at every Fermi level, so it isn't bound, and would last only while they can't move.", "HSE06": 2.3, "DD-r²SCAN": 2.5, "r²SCAN": 2.8}, {"member": "P on a site of C", "HSE06": 15.6, "DD-r²SCAN": 15.9, "r²SCAN": 16.2}], "agreement": {"margin": 0.7, "all methods": {"on_each_member's_sign": {"agree": 3, "disagree": 0}, "on_each_pair's_order": {"agree": 3, "disagree": 0}}, "DD-r²SCAN against HSE06": {"on_each_member's_sign": {"agree": 3, "disagree": 0}, "on_each_pair's_order": {"agree": 3, "disagree": 0}, "mean_difference": 0.233, "mean_absolute_difference_as_percent_of_the_mean_size": 2.5, "mean_absolute_difference_in_changes_between_members_as_percent_of_their_mean_size": 0.8}, "r²SCAN against HSE06": {"on_each_member's_sign": {"agree": 3, "disagree": 0}, "on_each_pair's_order": {"agree": 3, "disagree": 0}, "mean_difference": 0.467, "mean_absolute_difference_as_percent_of_the_mean_size": 5.0, "mean_absolute_difference_in_changes_between_members_as_percent_of_their_mean_size": 2.3}}}]}